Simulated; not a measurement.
{"formula": "Ta2Rh5Al", "space_group": "Pbam", "property": "plasma frequency and Fermi velocity", "method": {"name": "r²SCAN", "program": "The DFT code and BoltzTraP2 26.3.1", "known_error": "In our tests on 28 metals, its plasma frequencies missed the measured ones by 13% in the median and were mostly too high, most of all in the magnets Fe and FeSn, at 1.7 and 2.6 times the measured."}, "notes": ["BoltzTraP2 interpolated the bands from 396 irreducible k-points. The sums over the Fermi surface are at 300 K, without spin–orbit coupling. The plasma frequency is Drude's, unscreened. All electrons are taken to have one mean free path λ, which isn't calculated. Correlations that make electrons heavier are left out."], "values": {"plasma_frequency_eV": 1.8, "rms_fermi_velocity_1e5_m_per_s": 3.74, "resistivity_times_mean_free_path_1e-16_ohm_m2": 60.0, "lowest_plasma_frequency_eV": 1.58, "highest_plasma_frequency_eV": 2.06, "resistivity_times_mean_free_path_along_best_axis_1e-16_ohm_m2": 43.7, "resistivity_times_mean_free_path_along_worst_axis_1e-16_ohm_m2": 79.5}, "structure": {"cell": {"a": 5.428, "b": 10.645, "c": 4.022}, "sites": [["Ta", "4g", 0.181, 0.1406, 0], ["Rh", "2b", 0, 0, 0.5], ["Rh", "4g", 0.1928, 0.3917, 0], ["Rh", "4h", 0.0728, 0.7426, 0.5], ["Al", "2d", 0, 0.5, 0.5]], "relaxed_in": "r²SCAN", "starting_structure": "a guess, made by putting other elements into another crystal's structure, and relaxing or resizing it with learned potentials"}, "ground_state": {"method": "r²SCAN", "program": "dft", "energy_above_hull_meV_per_atom": 0, "magnetic_order": "none"}, "notes_on_the_results": {"notes": ["The plasma frequency is 2.06 eV along c, 1.71 along b and 1.58 along a, with a root mean square of 1.80. On their own k-mesh, these sums have 0.13 states per eV and atom at the Fermi level.", "The resistivity times λ is 43.7 × 10⁻¹⁶ Ω m² along c, 68.9 along b and 79.5 along a, with a harmonic mean of 60.0."]}, "run_times": {"this_property": ["r²SCAN single point with band energies, 5 runs (16 atoms, 192 k-points): from 12 s (bands at 64 k-points) to 32 s (bands at 320 k-points) on 16 vCPUs, summing to 2.0 min.", "BoltzTraP2, band interpolation and Boltzmann transport, 3 runs (16 atoms, 8 bands): from 2 s (64 irreducible k-points) to 3 s (396 irreducible k-points) on 4 vCPUs (AMD EPYC), summing to 8 s.", "Together these used 32 vCPU-minutes."]}}